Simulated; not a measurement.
{"series": "Adsorption of CF on monoclinic HfO₂(-111)", "what_changes": "how the surface is ended", "about": "These values are gathered from the members' own records, and the series may have further members that aren't given here. A pair of members is compared in the methods that have both. The methods disagree on it if two put it in opposite orders, each by more than any stated margin, and it's otherwise too close to tell if one is within that margin. Signs are counted likewise. A percentage is null where the mean size is within the margin. Agreement between methods doesn't show that they're right.", "quantities": [{"quantity": "adsorption energy, in eV", "methods_and_checks": ["Plane-wave PAW DFT, with one adsorbate in a periodic slab's cell. A learned potential proposed the poses, r²SCAN+rVV10 relaxed the best, and the other functionals took its lowest structure, which they relaxed again on metals and left as it was elsewhere, so another form may be lower in them. Each value is for the lowest structure found in which the adsorbate stays whole, counted from the clean slab and the free adsorbate, and is negative for binding. A member that reacted in every start, or in effect in its lowest structure, is missing. Reactions weren't searched for and no barrier was calculated, so a member with no remark on a lower product may be only metastable too. Members can also differ in their cell, as each one's coverage shows, and unlike surfaces in their slab's thickness and in how fully they're ended."], "members": [{"member": "bare monoclinic HfO₂(-111)", "note": "0.8 per nm²; C bonded to the surface's Hf at 2.25 Å, with 1 Hf–O bond of the slab opened; the search also met a lower product of a reaction, at -3.98 eV in r²SCAN+rVV10; its class is unchecked against measurements", "r²SCAN+rVV10": -2.65, "rev-vdW-DF2": -2.48, "RPBE-D3": -2.25, "HSE06-D3": -2.67, "ωB97M-V": -2.28}, {"member": "fluorinated monoclinic HfO₂(-111), with 18.3 F per nm²", "note": "0.8 per nm²; C bonded to the surface's Hf at 2.19 Å, with 1 Hf–F bond of the slab opened; counted from a metastable form of the clean slab; the search also met a lower product of a reaction, at -1.27 eV in r²SCAN+rVV10; its class is unchecked against measurements", "r²SCAN+rVV10": -1.24, "rev-vdW-DF2": -1.13, "RPBE-D3": -0.83, "HSE06-D3": -1.17, "ωB97M-V": -0.94}, {"member": "hydroxylated monoclinic HfO₂(-111), with 2.3 terminal OH and 2.3 bridging OH per nm²", "note": "0.8 per nm²; C bonded to the surface's Hf at 2.24 Å, hydrogen-bonded; the search also met a lower product of a reaction, at -3.94 eV in r²SCAN+rVV10; its class is unchecked against measurements", "r²SCAN+rVV10": -2.43, "rev-vdW-DF2": -2.27, "RPBE-D3": -1.95, "HSE06-D3": -2.39, "ωB97M-V": -2.0}], "agreement": {"margin": 0.05, "all methods": {"on_each_member's_sign": {"agree": 3, "disagree": 0}, "on_each_pair's_order": {"agree": 3, "disagree": 0}}, "rev-vdW-DF2 against r²SCAN+rVV10": {"on_each_member's_sign": {"agree": 3, "disagree": 0}, "on_each_pair's_order": {"agree": 3, "disagree": 0}, "mean_difference": 0.147, "mean_absolute_difference_as_percent_of_the_mean_size": 7.0, "mean_absolute_difference_in_changes_between_members_as_percent_of_their_mean_size": 4.3}, "RPBE-D3 against r²SCAN+rVV10": {"on_each_member's_sign": {"agree": 3, "disagree": 0}, "on_each_pair's_order": {"agree": 3, "disagree": 0}, "mean_difference": 0.43, "mean_absolute_difference_as_percent_of_the_mean_size": 20.4, "mean_absolute_difference_in_changes_between_members_as_percent_of_their_mean_size": 5.7}, "HSE06-D3 against r²SCAN+rVV10": {"on_each_member's_sign": {"agree": 3, "disagree": 0}, "on_each_pair's_order": {"agree": 3, "disagree": 0}, "mean_difference": 0.03, "mean_absolute_difference_as_percent_of_the_mean_size": 2.1, "mean_absolute_difference_in_changes_between_members_as_percent_of_their_mean_size": 6.4}, "ωB97M-V against r²SCAN+rVV10": {"on_each_member's_sign": {"agree": 3, "disagree": 0}, "on_each_pair's_order": {"agree": 3, "disagree": 0}, "mean_difference": 0.367, "mean_absolute_difference_as_percent_of_the_mean_size": 17.4, "mean_absolute_difference_in_changes_between_members_as_percent_of_their_mean_size": 9.2}}}]}